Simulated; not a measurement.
{"material": "P6₃/mmc Ta₂GaC(0001) on P4/nmm PrOBr(001)", "family": "metals on semiconductors and insulators", "design": {"substrate": "PrOBr", "film": "Ta2GaC", "fit": 1}, "method": "One abrupt interface between two stoichiometric slabs in vacuum, at 0 K, with the film strained to the substrate. Indices are on the axes of each space group's standard setting. Each crystal was relaxed beforehand in r²SCAN+rVV10 in VASP. The learned potential PET-MAD ranked its faces and endings, and with D3 chose the arrangement, and but for magnetic metals and some other magnets set the film's thinning and inner displacements and each slab's far face, which DFT holds as they are. r²SCAN+rVV10 in our DFT code (PAW, 480 eV, dipole correction) relaxed up to 6 Å on each side of the interface, and the same atoms of each slab alone, for up to three pairs of endings. The values are those of the pair with the highest work of separation less the cost of its two cuts, which is the potential's less what the bare slabs gain in DFT. Band edges are those of the unstrained bulk crystals in HSE06, plus any spin–orbit shift from r²SCAN in VASP, lined up by the atoms' potentials in each slab's middle, and followed to the interface along any field there.", "check_against_measurements": {"summary": "The barriers were compared with published measurements on 249 pairs, whatever face was measured and with a pair's two barriers related by its measured gap, and were 0.45 eV off for electrons and 0.53 for holes (root mean square), with the largest misses on wide gaps. Their differences between two substrates under one metal beat predicting none, though for electrons only narrowly without the gaps of over 5 eV, but those between two metals on one substrate didn't: they were 0.44 eV off against 0.38, though 70% of those measured at 0.2 eV or more had the right sign. The works were compared with those of 62 pairs, mostly from liquid drops on ceramics or glass and then raised by 28% (the median by which the solid metals' calculated surface energies exceed their liquids' measured surface tensions), and were 0.76 J/m² too high on average, most of all on nitrides, SiC and diamond, and their differences were worse than predicting none (1.04 against 0.54 J/m²). The dipole is unchecked. Where two metals' barriers were calculated to differ by 0.65 eV or more, the measured difference was typically a third of that, so a ranking of metals is the calculation's, and may not hold in real contacts. The 25 electron barriers that were calculated at 0.6 eV or less, with 1.5 eV or more for holes, were 0.5 eV too low on average. About a fifth of the library was added after this comparison: most of its magnets, ordered alloys and semimetals, every crystal of over 24 atoms, and those with Pr, Nd or a noble gas. Eleven electron barriers with those metals, seven of them Cr's, were then 0.77 eV off, or 0.43 without Cr on BN, which was 2.2 eV too low. Three more were stopped unfinished.", "properties": {"electron barrier": {"bar": "missed, with an error in a change of substrate of 0.63 eV, against a bar of 0.40 and 1.31 for predicting no change", "least_change_taken_as_resolved": "0.65 eV"}, "hole barrier": {"bar": "missed, with an error in a change of substrate of 0.80 eV, against a bar of 0.40 and 1.71 for predicting no change", "least_change_taken_as_resolved": "0.8 eV"}}, "failed": {"a barrier's change between two metals on one substrate": "an error of 0.44 eV, against a bar of 0.40 and 0.38 for predicting no change", "work of separation": "an error in a change of 1.04 J/m², against a bar of 0.45 and 0.54 for predicting no change"}}, "known_limit": "Against measurements of liquid metals on crystals with a gap, this method's works of separation did worse than predicting no change. They are those of ideal, clean faces, and can be many times the measured ones, above all on diamond, SiC and nitrides.", "warnings": ["The 4f electrons of Pr are held in the core, as for a trivalent atom, by pslibrary's PAW files with an added f projector that was set by agreement with VASP.", "In real PrOBr, 4f levels can lie inside this gap, which may then be narrower by over 1 eV, with a higher valence edge, and neither code has them.", "Nothing tests how far the two crystals would react in time, or whether this interface could be grown. Other faces, endings or oxygen contents can give very different values."], "substrate": {"formula": "PrOBr", "space_group": "P4/nmm", "lattice_lengths_A": [4.102, 4.102, 7.367], "face": "(001)", "cells_in_the_ending": 1, "outer_planes_before_relaxing": "Br, Pr at 1.5 Å, O₂ at 2.7 Å", "on_the_relaxed_bare_face": "each element's outermost atom lies at a depth of 0.0 Å for Br, 1.6 Å for Pr and 2.8 Å for O", "hse06_gap_eV": 5.38, "r2scan_rvv10_gap_without_spin_orbit_coupling_eV": 4.8, "spin_orbit_coupling_included": true, "bare_ionisation_energy_eV": 7.69, "bare_electron_affinity_eV": 2.32}, "film": {"formula": "Ta2GaC", "space_group": "P6_3/mmc", "lattice_lengths_A": [3.097, 3.097, 13.534], "face": "(0001)", "cells_in_the_ending": 1, "outer_planes_before_relaxing": "Ta, C at 1.2 Å, Ta at 2.5 Å", "on_the_relaxed_bare_face": "each element's outermost atom lies at a depth of 0.0 Å for Ta, 1.2 Å for C and 4.6 Å for Ga", "note": "The lattice lengths are the unstrained crystal's, and the bare levels the strained film's.", "bare_work_function_eV": 5.0}, "fit": "12 cells of Ta₂GaC(0001) on 6 of PrOBr(001), with [11-20] along [120], in 101.0 Å² and 204 atoms; the film is strained by +4.2% and −2.7% in the plane and −0.6% along its normal", "values": {"electron_barrier_eV": 1.44, "hole_barrier_eV": 3.93, "work_of_separation_J_per_m2": 0.59, "shortest_distance_across_A": 2.67, "interface_dipole_eV": 1.24}, "standard_errors": {}, "definitions": {"electron_barrier_eV": "The substrate's conduction edge less the Fermi level.", "hole_barrier_eV": "The Fermi level less the substrate's valence edge.", "work_of_separation_J_per_m2": "The energy to part the interface into two relaxed slabs, with the film still strained.", "shortest_distance_across_A": "The shortest distance between an atom of the substrate and one of the film.", "interface_dipole_eV": "How far joining raises the film's levels against the substrate's, from where a common vacuum level puts them."}, "search": ["the learned potential PET-MAD, with D3's dispersion, relaxed 32 placings of 2 pairs of endings, and has a work of separation of 0.73 J/m² for this one", "PrOBr ends, before relaxing and in one cell of its face, in Br, Pr at 1.5 Å, O₂ at 2.7 Å", "Ta₂GaC ends, before relaxing and in one cell of its face, in Ta, C at 1.2 Å, Ta at 2.5 Å", "the potential has no spin, and was given La in place of Pr"], "other_endings": ["in the same DFT with Ta₂GaC ending in Ga, Ta at 2.1 Å, which ranks 0.31 J/m² behind: electron barrier 2.14 eV, hole barrier 3.24 eV, dipole +0.14 eV and work of separation 0.36 J/m², with a bare work function of 4.59 eV for Ta₂GaC and Ga–Br nearest across (its joined cell's furthest atom, of Ga, moved 1.27 Å; less sure, for a rearranged joined cell)"], "bonding": "shortest distance across 2.67 Å (Ta–Br, the film's atom first); contacts within 1.17 times their covalent radii and 0.7 Å of both atoms' shortest: Ta–Br 11.9 per nm² at 2.67–2.96 Å", "structure": {"cell_A": [[4.102, 8.205, 0.0], [-8.205, 8.205, 0.0], [0.0, 0.0, 48.0]], "symbols": "Br Pr O O Pr Br Br Pr O O Pr Br Br Pr O O Pr Br Br Pr O O Pr Br Br Pr O O Pr Br Br Pr O O Pr Br Br Pr O O Pr Br Br Pr O O Pr Br Br Pr O O Pr Br Br Pr O O Pr Br Br Pr O O Pr Br Br Pr O O Pr Br Br Pr O O Pr Br Br Pr O O Pr Br Br Pr O O Pr Br Br Pr O O Pr Br Br Pr O O Pr Br Br Pr O O Pr Br Ga Ta C Ta Ga Ta C Ta Ga Ta C Ta Ga Ta C Ta Ga Ta C Ta Ga Ta C Ta Ga Ta C Ta Ga Ta C Ta Ga Ta C Ta Ga Ta C Ta Ga Ta C Ta Ga Ta C Ta Ga Ta C Ta Ga Ta C Ta Ga Ta C Ta Ga Ta C Ta Ga Ta C Ta Ga Ta C Ta Ga Ta C Ta Ga Ta C Ta Ga Ta C Ta Ga Ta C Ta Ga Ta C Ta Ga Ta C Ta", "substrate_atoms": 108, "positions_from_the_learned_potential_A": [[-2.05, 4.1, 7.01], [-4.1, 6.15, 8.62], [-4.1, 4.1, 9.83], [-2.05, 6.15, 9.83], [-2.05, 4.1, 11.05], [-4.1, 6.15, 12.56], [-2.05, 4.1, 14.57], [-4.1, 6.15, 16.06], [-4.1, 4.1, 17.25], [-2.05, 6.15, 17.25], [-2.05, 4.1, 18.44], [-4.1, 6.15, 19.93], [-2.05, 4.1, 21.94], [-4.12, 6.17, 23.4], [-0.03, 12.32, 24.6], [-2.05, 6.16, 24.63], [-2.03, 4.06, 25.69], [-3.94, 5.86, 27.47], [-2.05, 8.21, 7.01], [-4.1, 10.25, 8.62], [-4.1, 8.21, 9.83], [-2.05, 10.26, 9.83], [-2.05, 8.21, 11.05], [-4.1, 10.26, 12.56], [-2.05, 8.2, 14.57], [-4.1, 10.26, 16.06], [-4.1, 8.2, 17.25], [-2.05, 10.26, 17.25], [-2.05, 8.2, 18.44], [-4.1, 10.26, 19.93], [-2.05, 8.2, 21.94], [-4.1, 10.26, 23.43], [-4.1, 8.19, 24.71], [-2.07, 10.25, 24.68], [-2.03, 8.2, 25.85], [-4.07, 10.26, 27.36], [-2.05, 12.31, 7.01], [-4.1, 14.36, 8.62], [-4.1, 12.31, 9.83], [-6.15, 6.15, 9.83], [-2.05, 12.31, 11.05], [-4.1, 14.36, 12.56], [-2.05, 12.31, 14.57], [-4.1, 14.36, 16.06], [-4.1, 12.31, 17.25], [-6.15, 6.15, 17.25], [-2.05, 12.31, 18.44], [-4.1, 14.36, 19.93], [-2.05, 12.31, 21.94], [-4.08, 14.35, 23.41], [-4.09, 12.33, 24.72], [-6.15, 6.16, 24.75], [-2.04, 12.3, 25.89], [-4.3, 14.76, 27.59], [-6.15, 8.21, 7.01], [0.0, 2.05, 8.62], [-8.2, 8.21, 9.83], [-6.15, 10.26, 9.83], [-6.15, 8.21, 11.05], [-0.0, 2.05, 12.56], [-6.15, 8.2, 14.57], [-0.0, 2.05, 16.06], [0.0, 0.0, 17.25], [-6.15, 10.26, 17.25], [-6.15, 8.2, 18.44], [-0.0, 2.05, 19.93], [-6.15, 8.2, 21.94], [0.04, 2.04, 23.34], [-8.17, 8.19, 24.62], [-6.12, 10.26, 24.68], [-6.15, 8.22, 25.9], [-0.13, 2.06, 27.08], [2.05, 4.1, 7.01], [0.0, 6.15, 8.62], [0.01, 4.1, 9.83], [2.06, 6.15, 9.83], [2.05, 4.1, 11.05], [0.0, 6.15, 12.56], [2.05, 4.1, 14.57], [0.0, 6.15, 16.06], [-0.0, 4.1, 17.25], [2.05, 6.15, 17.25], [2.05, 4.1, 18.44], [0.0, 6.15, 19.93], [2.05, 4.1, 21.94], [0.01, 6.15, 23.34], [0.04, 4.11, 24.59], [2.06, 6.15, 24.66], [2.04, 4.11, 25.86], [-0.06, 6.07, 27.4], [2.05, 8.21, 7.01], [0.0, 10.25, 8.62], [0.01, 8.21, 9.83], [-2.05, 2.05, 9.83], [2.05, 8.21, 11.05], [0.0, 10.26, 12.56], [2.05, 8.2, 14.57], [0.0, 10.26, 16.06], [-0.0, 8.2, 17.25], [2.05, 10.26, 17.25], [2.05, 8.2, 18.44], [0.0, 10.26, 19.93], [2.05, 8.2, 21.94], [-0.04, 10.26, 23.33], [-0.03, 8.19, 24.6], [2.05, 10.25, 24.47], [2.03, 8.25, 25.72], [0.14, 10.27, 27.08], [-3.98, 9.34, 40.99], [-3.86, 7.52, 38.87], [-2.36, 8.44, 37.64], [-3.95, 9.36, 36.4], [-3.77, 7.57, 34.26], [-3.95, 9.37, 32.12], [-2.37, 8.44, 30.89], [-3.86, 7.48, 29.68], [-5.69, 12.08, 40.99], [-5.57, 10.25, 38.87], [-4.07, 11.17, 37.64], [-5.66, 12.09, 36.4], [-5.48, 10.3, 34.26], [-5.64, 12.08, 32.13], [-4.07, 11.18, 30.86], [-5.57, 10.26, 29.65], [0.8, 6.61, 40.99], [0.93, 4.78, 38.87], [2.42, 5.7, 37.64], [0.84, 6.62, 36.4], [1.02, 4.83, 34.26], [0.84, 6.62, 32.14], [2.42, 5.7, 30.91], [0.94, 4.8, 29.7], [-0.9, 9.34, 40.99], [-0.78, 7.52, 38.87], [0.72, 8.44, 37.64], [-0.87, 9.36, 36.4], [-0.69, 7.57, 34.26], [-0.87, 9.37, 32.12], [0.7, 8.44, 30.89], [-0.8, 7.51, 29.69], [-5.35, 6.61, 40.99], [-1.12, 12.99, 38.87], [-3.73, 5.7, 37.64], [-5.31, 6.62, 36.4], [-1.03, 13.04, 34.26], [-5.31, 6.62, 32.14], [-3.74, 5.7, 30.91], [-1.16, 12.99, 29.68], [-7.06, 9.34, 40.99], [-6.93, 7.52, 38.87], [-5.44, 8.44, 37.64], [-7.02, 9.36, 36.4], [-6.85, 7.57, 34.26], [-7.03, 9.37, 32.12], [-5.42, 8.44, 30.9], [-6.91, 7.54, 29.7], [-0.56, 3.87, 40.99], [-0.44, 2.05, 38.87], [1.06, 2.97, 37.64], [-0.53, 3.89, 36.4], [-0.35, 2.1, 34.26], [-0.51, 3.89, 32.13], [1.07, 2.97, 30.88], [-0.45, 2.08, 29.65], [-2.27, 6.61, 40.99], [-2.15, 4.78, 38.87], [-0.65, 5.7, 37.64], [-2.24, 6.62, 36.4], [-2.06, 4.83, 34.26], [-2.24, 6.63, 32.14], [-0.67, 5.7, 30.89], [-2.18, 4.76, 29.72], [-2.61, 12.08, 40.99], [-2.49, 10.25, 38.87], [-0.99, 11.17, 37.64], [-2.58, 12.09, 36.4], [-2.4, 10.3, 34.26], [-2.59, 12.08, 32.13], [-1.01, 11.17, 30.86], [-2.51, 10.25, 29.66], [-4.32, 14.81, 40.99], [-4.2, 12.99, 38.87], [-2.7, 13.91, 37.64], [-4.29, 14.83, 36.4], [-4.11, 13.04, 34.26], [-4.28, 14.82, 32.15], [-2.71, 13.91, 30.91], [-4.2, 13.02, 29.68], [2.17, 9.34, 40.99], [2.3, 7.52, 38.87], [3.79, 8.44, 37.64], [2.21, 9.36, 36.4], [2.38, 7.57, 34.26], [2.2, 9.37, 32.13], [3.79, 8.45, 30.89], [2.31, 7.56, 29.71], [-3.64, 3.87, 40.99], [0.59, 10.25, 38.87], [-2.02, 2.97, 37.64], [-3.6, 3.89, 36.4], [0.68, 10.3, 34.26], [-3.63, 3.88, 32.12], [-2.03, 2.96, 30.91], [0.6, 10.24, 29.65]], "relaxed_positions_A": [[-2.05, 4.1, 7.01], [-4.1, 6.15, 8.62], [-4.1, 4.1, 9.83], [-2.05, 6.15, 9.83], [-2.05, 4.1, 11.05], [-4.1, 6.15, 12.56], [-2.05, 4.1, 14.57], [-4.1, 6.15, 16.06], [-4.1, 4.1, 17.25], [-2.05, 6.15, 17.25], [-2.05, 4.1, 18.44], [-4.1, 6.15, 19.93], [-2.05, 4.1, 21.94], [-4.12, 6.16, 23.47], [-0.02, 12.31, 24.6], [-2.06, 6.15, 24.64], [-2.02, 4.04, 25.73], [-3.87, 5.78, 27.53], [-2.05, 8.21, 7.01], [-4.1, 10.25, 8.62], [-4.1, 8.21, 9.83], [-2.05, 10.26, 9.83], [-2.05, 8.21, 11.05], [-4.1, 10.26, 12.56], [-2.05, 8.2, 14.57], [-4.1, 10.26, 16.06], [-4.1, 8.2, 17.25], [-2.05, 10.26, 17.25], [-2.05, 8.2, 18.44], [-4.1, 10.26, 19.93], [-2.05, 8.2, 21.94], [-4.1, 10.26, 23.48], [-4.1, 8.19, 24.71], [-2.07, 10.25, 24.66], [-2.04, 8.2, 25.84], [-4.1, 10.33, 27.28], [-2.05, 12.31, 7.01], [-4.1, 14.36, 8.62], [-4.1, 12.31, 9.83], [-6.15, 6.15, 9.83], [-2.05, 12.31, 11.05], [-4.1, 14.36, 12.56], [-2.05, 12.31, 14.57], [-4.1, 14.36, 16.06], [-4.1, 12.31, 17.25], [-6.15, 6.15, 17.25], [-2.05, 12.31, 18.44], [-4.1, 14.36, 19.93], [-2.05, 12.31, 21.94], [-4.08, 14.35, 23.47], [-4.09, 12.33, 24.7], [-6.15, 6.16, 24.77], [-2.03, 12.28, 25.88], [-4.33, 14.78, 27.57], [-6.15, 8.21, 7.01], [0.0, 2.05, 8.62], [-8.2, 8.21, 9.83], [-6.15, 10.26, 9.83], [-6.15, 8.21, 11.05], [0.0, 2.05, 12.56], [-6.15, 8.2, 14.57], [0.0, 2.05, 16.06], [0.0, 0.0, 17.25], [-6.15, 10.26, 17.25], [-6.15, 8.2, 18.44], [0.0, 2.05, 19.93], [-6.15, 8.2, 21.94], [0.04, 2.04, 23.38], [-8.18, 8.2, 24.6], [-6.13, 10.26, 24.65], [-6.16, 8.24, 25.88], [-0.1, 2.02, 27.02], [2.05, 4.1, 7.01], [0.0, 6.15, 8.62], [0.01, 4.1, 9.83], [2.06, 6.15, 9.83], [2.05, 4.1, 11.05], [0.0, 6.15, 12.56], [2.05, 4.1, 14.57], [0.0, 6.15, 16.06], [0.0, 4.1, 17.25], [2.05, 6.15, 17.25], [2.05, 4.1, 18.44], [0.0, 6.15, 19.93], [2.05, 4.1, 21.94], [-0.0, 6.15, 23.41], [0.03, 4.1, 24.57], [2.06, 6.15, 24.63], [2.04, 4.11, 25.84], [-0.02, 6.1, 27.31], [2.05, 8.21, 7.01], [0.0, 10.25, 8.62], [0.01, 8.21, 9.83], [-2.05, 2.05, 9.83], [2.05, 8.21, 11.05], [0.0, 10.26, 12.56], [2.05, 8.2, 14.57], [0.0, 10.26, 16.06], [0.0, 8.2, 17.25], [2.05, 10.26, 17.25], [2.05, 8.2, 18.44], [0.0, 10.26, 19.93], [2.05, 8.2, 21.94], [-0.04, 10.26, 23.39], [-0.04, 8.19, 24.58], [2.05, 10.25, 24.46], [2.02, 8.25, 25.72], [0.11, 10.25, 27.02], [-3.99, 9.34, 40.99], [-3.86, 7.52, 38.88], [-2.37, 8.44, 37.65], [-3.95, 9.36, 36.41], [-3.78, 7.57, 34.27], [-3.94, 9.38, 32.11], [-2.36, 8.42, 30.88], [-3.85, 7.51, 29.68], [-5.7, 12.08, 40.99], [-5.57, 10.25, 38.88], [-4.08, 11.17, 37.65], [-5.66, 12.09, 36.41], [-5.49, 10.3, 34.27], [-5.65, 12.09, 32.11], [-4.08, 11.18, 30.84], [-5.57, 10.22, 29.66], [0.8, 6.61, 40.99], [0.92, 4.78, 38.88], [2.42, 5.7, 37.65], [0.83, 6.62, 36.41], [1.01, 4.83, 34.27], [0.83, 6.63, 32.14], [2.42, 5.71, 30.91], [0.93, 4.79, 29.72], [-0.91, 9.34, 40.99], [-0.79, 7.52, 38.88], [0.71, 8.44, 37.65], [-0.88, 9.36, 36.41], [-0.7, 7.57, 34.27], [-0.87, 9.36, 32.12], [0.7, 8.45, 30.89], [-0.77, 7.5, 29.69], [-5.36, 6.61, 40.99], [-1.13, 12.99, 38.88], [-3.74, 5.7, 37.65], [-5.32, 6.62, 36.41], [-1.04, 13.04, 34.27], [-5.32, 6.64, 32.13], [-3.75, 5.73, 30.89], [-1.16, 12.97, 29.72], [-7.06, 9.34, 40.99], [-6.94, 7.52, 38.88], [-5.44, 8.44, 37.65], [-7.03, 9.36, 36.41], [-6.85, 7.57, 34.27], [-7.03, 9.37, 32.12], [-5.43, 8.44, 30.91], [-6.91, 7.54, 29.73], [-0.57, 3.87, 40.99], [-0.45, 2.05, 38.88], [1.05, 2.97, 37.65], [-0.53, 3.89, 36.41], [-0.36, 2.1, 34.27], [-0.53, 3.91, 32.12], [1.07, 2.97, 30.87], [-0.44, 2.09, 29.67], [-2.28, 6.61, 40.99], [-2.15, 4.78, 38.88], [-0.66, 5.7, 37.65], [-2.24, 6.62, 36.41], [-2.07, 4.83, 34.27], [-2.25, 6.65, 32.14], [-0.68, 5.72, 30.88], [-2.19, 4.75, 29.75], [-2.62, 12.08, 40.99], [-2.5, 10.25, 38.88], [-1.0, 11.17, 37.65], [-2.59, 12.09, 36.41], [-2.41, 10.3, 34.27], [-2.59, 12.08, 32.13], [-1.01, 11.16, 30.87], [-2.51, 10.22, 29.67], [-4.33, 14.81, 40.99], [-4.21, 12.99, 38.88], [-2.71, 13.91, 37.65], [-4.29, 14.83, 36.41], [-4.12, 13.04, 34.27], [-4.3, 14.84, 32.16], [-2.71, 13.92, 30.92], [-4.2, 13.01, 29.73], [2.17, 9.34, 40.99], [2.29, 7.52, 38.88], [3.79, 8.44, 37.65], [2.2, 9.36, 36.41], [2.38, 7.57, 34.27], [2.2, 9.38, 32.13], [3.79, 8.45, 30.89], [2.3, 7.54, 29.76], [-3.65, 3.87, 40.99], [0.58, 10.25, 38.88], [-2.03, 2.97, 37.65], [-3.61, 3.89, 36.41], [0.67, 10.3, 34.27], [-3.62, 3.9, 32.13], [-2.03, 2.96, 30.91], [0.59, 10.27, 29.66]], "largest_force_eV_per_A": 0.033}, "run_times": ["structure search with the learned potential PET-MAD and D3 (204 atoms): 192 s on 16 vCPUs (Intel Xeon).", "r²SCAN+rVV10 potentials and edges of a bulk crystal in our DFT code (6 atoms): 11 s on 16 vCPUs (AMD EPYC).", "HSE06 band edges of a bulk crystal in our DFT code (6 atoms): 23 s on 16 vCPUs (AMD EPYC).", "r²SCAN+rVV10 relaxation of a slab in our DFT code, 6 runs (96 to 204 atoms): 138 to 2,293 s each on 16 vCPUs (AMD EPYC, Intel Xeon).", "r²SCAN+rVV10 single point of a slab in our DFT code, 2 runs (204 atoms): 479 to 790 s each on 60 vCPUs (Intel Xeon).", "r²SCAN+rVV10 single point of a slab in our DFT code, 3 runs (96 to 108 atoms): 107 to 168 s each on 16 vCPUs (AMD EPYC)."]}